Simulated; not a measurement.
{"series": "Adsorption of the hydrides of C, N, O and F on amorphous SiO₂ with 4.1 F per nm²", "what_changes": "the element", "about": "These values are gathered from the members' own records, and the series may have further members that aren't given here. A pair of members is compared in the methods that have both. The methods disagree on it if two put it in opposite orders, each by more than any stated margin, and it's otherwise too close to tell if one is within that margin. Signs are counted likewise. A percentage is null where the mean size is within the margin. Agreement between methods doesn't show that they're right.", "quantities": [{"quantity": "adsorption energy, in eV", "methods_and_checks": ["Plane-wave PAW DFT, with one adsorbate in a periodic slab's cell. A learned potential proposed the poses, r²SCAN+rVV10 relaxed the best, and the other functionals took its lowest structure, which they relaxed again on metals and left as it was elsewhere, so another form may be lower in them. Each value is for the lowest structure found in which the adsorbate stays whole, counted from the clean slab and the free adsorbate, and is negative for binding. A member that reacted in every start, or in effect in its lowest structure, is missing. Reactions weren't searched for and no barrier was calculated, so a member with no remark on a lower product may be only metastable too. Members can also differ in their cell, as each one's coverage shows, and unlike surfaces in their slab's thickness and in how fully they're ended."], "members": [{"member": "CH4", "note": "0.7 per nm²; no bond to the surface, reaching below the outermost atoms; counted from a metastable form of the clean slab; its class is unchecked against measurements", "r²SCAN+rVV10": -0.2, "rev-vdW-DF2": -0.19, "RPBE-D3": -0.21, "HSE06-D3": -0.24, "ωB97M-V": -0.22}, {"member": "NH3", "note": "0.7 per nm²; N bonded to the surface's Si at 2.03 Å, hydrogen-bonded; counted from a metastable form of the clean slab; its class is unchecked against measurements", "r²SCAN+rVV10": -0.6, "rev-vdW-DF2": -0.55, "RPBE-D3": -0.45, "HSE06-D3": -0.58, "ωB97M-V": -0.57}, {"member": "H2O", "note": "0.7 per nm²; hydrogen-bonded, reaching below the outermost atoms; counted from a metastable form of the clean slab; its class is unchecked against measurements", "r²SCAN+rVV10": -0.38, "rev-vdW-DF2": -0.32, "RPBE-D3": -0.3, "HSE06-D3": -0.33, "ωB97M-V": -0.37}, {"member": "HF", "note": "0.7 per nm²; hydrogen-bonded, reaching below the outermost atoms; counted from a metastable form of the clean slab; its class is unchecked against measurements", "r²SCAN+rVV10": -0.41, "rev-vdW-DF2": -0.33, "RPBE-D3": -0.26, "HSE06-D3": -0.31, "ωB97M-V": -0.36}], "agreement": {"margin": 0.05, "all methods": {"on_each_member's_sign": {"agree": 4, "disagree": 0}, "on_each_pair's_order": {"agree": 4, "disagree": 0, "too_close_to_tell": 2}}, "rev-vdW-DF2 against r²SCAN+rVV10": {"on_each_member's_sign": {"agree": 4, "disagree": 0}, "on_each_pair's_order": {"agree": 5, "disagree": 0, "too_close_to_tell": 1}, "mean_difference": 0.05, "mean_absolute_difference_as_percent_of_the_mean_size": 12.6, "mean_absolute_difference_in_changes_between_members_as_percent_of_their_mean_size": 17.9}, "RPBE-D3 against r²SCAN+rVV10": {"on_each_member's_sign": {"agree": 4, "disagree": 0}, "on_each_pair's_order": {"agree": 4, "disagree": 0, "too_close_to_tell": 2}, "mean_difference": 0.0925, "mean_absolute_difference_as_percent_of_the_mean_size": 24.5, "mean_absolute_difference_in_changes_between_members_as_percent_of_their_mean_size": 44.7}, "HSE06-D3 against r²SCAN+rVV10": {"on_each_member's_sign": {"agree": 4, "disagree": 0}, "on_each_pair's_order": {"agree": 5, "disagree": 0, "too_close_to_tell": 1}, "mean_difference": 0.0325, "mean_absolute_difference_as_percent_of_the_mean_size": 13.2, "mean_absolute_difference_in_changes_between_members_as_percent_of_their_mean_size": 36.6}, "ωB97M-V against r²SCAN+rVV10": {"on_each_member's_sign": {"agree": 4, "disagree": 0}, "on_each_pair's_order": {"agree": 5, "disagree": 0, "too_close_to_tell": 1}, "mean_difference": 0.0175, "mean_absolute_difference_as_percent_of_the_mean_size": 6.9, "mean_absolute_difference_in_changes_between_members_as_percent_of_their_mean_size": 18.7}}}]}